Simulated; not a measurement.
{"material": "P4₁2₁2 TeO₂(110) on P-3m1 Nd₂O₂S(0001)", "family": "junctions of semiconductors and insulators", "design": {"substrate": "Nd2O2S", "film": "TeO2", "fit": 1}, "method": "One abrupt interface between two stoichiometric slabs in vacuum, at 0 K, with the film strained to the substrate. Indices are on the axes of each space group's standard setting. Each crystal was relaxed beforehand in r²SCAN+rVV10 in VASP. The learned potential PET-MAD ranked its faces and endings, and with D3 chose the arrangement, and but for magnetic metals and some other magnets set the film's thinning and inner displacements and each slab's far face, which DFT holds as they are. r²SCAN+rVV10 in our DFT code (PAW, 480 eV, dipole correction) relaxed up to 6 Å on each side of the interface, and the same atoms of each slab alone, for up to three pairs of endings. The values are those of the pair with the highest work of separation less the cost of its two cuts, which is the potential's less what the bare slabs gain in DFT. Band edges are those of the unstrained bulk crystals in HSE06, plus any spin–orbit shift from r²SCAN in VASP, lined up by the atoms' potentials in each slab's middle, and followed to the interface along any field there.", "check_against_measurements": {"summary": "The valence offsets were compared with published measurements on 103 pairs, whatever face was measured, and the conduction offsets on 40, many of them derived from measured gaps. They were 0.91 and 0.93 eV off (root mean square). Half of the valence offsets were within 0.38 eV, but 19 missed by over 1 eV, and the worst by 3.9 eV. Sorted afterwards, those with a face that is said to be made neutral by a partly filled plane, or with a warning of a field, did no better than predicting no change, and those with a gap of over 6 eV were about 1.2 eV off. The work and the dipole are unchecked. About a fifth of the library was added after this comparison: most of its magnets, ordered alloys and semimetals, every crystal of over 24 atoms, and those with Pr, Nd or a noble gas.", "properties": {"valence offset": {"bar": "missed, with a mean error in a change of 0.92 eV, against a bar of 0.35 and 1.76 for predicting no change", "least_change_taken_as_resolved": "0.95 eV"}, "conduction offset": {"bar": "missed, with a mean error in a change of 0.70 eV, against a bar of 0.35 and 1.42 for predicting no change", "least_change_taken_as_resolved": "0.95 eV"}}}, "warnings": ["The 4f electrons of Nd are held in the core, as for a trivalent atom, by pslibrary's PAW files with an added f projector that was set by agreement with VASP.", "In real Nd₂O₂S, 4f levels can lie inside this gap, which may then be narrower by half an eV or more, and neither code has them.", "Nothing tests how far the two crystals would react in time, or whether this interface could be grown. Other faces, endings or oxygen contents can give very different values."], "caution": "Some of these results are doubtful; see the notes after them.", "substrate": {"formula": "Nd2O2S", "space_group": "P-3m1", "lattice_lengths_A": [3.958, 3.958, 6.808], "face": "(0001)", "cells_in_the_ending": 1, "outer_planes_before_relaxing": "O, Nd at 0.6 Å, S at 2.5 Å", "on_the_relaxed_bare_face": "each element's outermost atom lies at a depth of 0.0 Å for O, 0.6 Å for Nd and 2.5 Å for S", "hse06_gap_eV": 3.89, "r2scan_rvv10_gap_without_spin_orbit_coupling_eV": 3.18, "spin_orbit_coupling_included": true, "bare_ionisation_energy_eV": 5.62, "bare_electron_affinity_eV": 1.73}, "film": {"formula": "TeO2", "space_group": "P4_12_12", "lattice_lengths_A": [4.776, 4.776, 7.6], "face": "(110)", "cells_in_the_ending": 1, "outer_planes_before_relaxing": "O, Te₂ at 0.5 Å, O at 0.8 Å, O₂ at 1.7 Å (the cut goes through a plane of TeO₂, and leaves it partly filled, with O)", "on_the_relaxed_bare_face": "each element's outermost atom lies at a depth of 0.0 Å for O and 0.6 Å for Te", "note": "The lattice lengths are the unstrained crystal's, and the bare levels the strained film's.", "hse06_gap_eV": 4.13, "r2scan_rvv10_gap_without_spin_orbit_coupling_eV": 3.46, "spin_orbit_coupling_included": true, "bare_ionisation_energy_eV": 6.8, "bare_electron_affinity_eV": 2.67}, "fit": "1 cell of TeO₂(110) on 4 of Nd₂O₂S(0001), with [1-10] along [1-100], in 54.3 Å² and 132 atoms; the film is strained by +4.2% and +1.5% in the plane and −0.8% along its normal", "values": {"valence_offset_eV": -0.81, "conduction_offset_eV": -0.58, "work_of_separation_J_per_m2": 0.67, "shortest_distance_across_A": 2.35, "interface_dipole_eV": 0.37, "alignment": "staggered (type II), with the lower conduction edge in TeO₂ and the higher valence edge in Nd₂O₂S"}, "standard_errors": {}, "definitions": {"valence_offset_eV": "The film's valence edge less the substrate's.", "conduction_offset_eV": "The film's conduction edge less the substrate's.", "work_of_separation_J_per_m2": "The energy to part the interface into two relaxed slabs, with the film still strained.", "shortest_distance_across_A": "The shortest distance between an atom of the substrate and one of the film.", "interface_dipole_eV": "How far joining raises the film's levels against the substrate's, from where a common vacuum level puts them."}, "search": ["the learned potential PET-MAD, with D3's dispersion, relaxed 32 placings of 2 pairs of endings, and has a work of separation of 0.66 J/m² for this one", "Nd₂O₂S ends, before relaxing and in one cell of its face, in O, Nd at 0.6 Å, S at 2.5 Å", "TeO₂ ends, before relaxing and in one cell of its face, in O, Te₂ at 0.5 Å, O at 0.8 Å, O₂ at 1.7 Å (the cut goes through a plane of TeO₂, and leaves it partly filled, with O)", "TeO₂ is chiral, and the search may have laid it in either hand", "the potential has no spin, and was given La in place of Nd"], "other_endings": ["in the same DFT with TeO₂ ending in Te₂, O₂ at 0.4 Å, O₂ at 1.3 Å, O₂ at 2.0 Å (the cut goes through a plane of Te₄, and leaves it partly filled, with Te₂), which ranks 0.14 J/m² behind: valence offset −0.33 eV, conduction offset −0.09 eV, dipole +0.30 eV and work of separation 0.48 J/m², with a bare ionisation energy of 6.25 eV for TeO₂ and Te–O nearest across (its joined cell's furthest atom, of O, moved 1.21 Å; less sure, for a field in a slab, a rearranged joined cell and the start of a reaction or of mixing)"], "bonding": "shortest distance across 2.35 Å (Te–O, the film's atom first); contacts within 1.17 times their covalent radii and 0.7 Å of both atoms' shortest: Te–O 1.8 per nm² at 2.35 Å, O–Nd 3.7 per nm² at 2.40–2.52 Å", "structure": {"cell_A": [[0.0, 6.855, 0.0], [-7.915, 0.0, 0.0], [0.0, 0.0, 56.0]], "symbols": "O Nd S Nd O O Nd S Nd O O Nd S Nd O O Nd S Nd O O Nd S Nd O O Nd S Nd O O Nd S Nd O O Nd S Nd O O Nd S Nd O O Nd S Nd O O Nd S Nd O O Nd S Nd O O Te Te O O O O O O O Te Te Te Te O O O O O O O O Te Te Te Te O O O O O O O O Te Te Te Te O O O O O O O O Te Te Te Te O O O O O O O O Te Te Te Te O O O O O O O Te Te O", "substrate_atoms": 60, "positions_from_the_learned_potential_A": [[-3.96, 2.28, 7.01], [-1.98, 1.14, 7.61], [-3.96, 0.0, 9.61], [-3.96, 2.28, 11.58], [-1.98, 1.14, 12.26], [-3.96, 2.28, 14.01], [-1.98, 1.14, 14.63], [-3.96, -0.0, 16.54], [-3.96, 2.28, 18.45], [-1.98, 1.14, 19.07], [-3.96, 2.28, 20.82], [-1.98, 1.15, 21.51], [-3.96, 6.84, 23.48], [-3.94, 2.21, 25.44], [-1.91, 1.26, 25.99], [-5.94, 5.71, 7.01], [-3.96, 4.57, 7.61], [-5.94, 3.43, 9.61], [-5.94, 5.71, 11.58], [-3.96, 4.57, 12.26], [-5.94, 5.71, 14.01], [-3.96, 4.57, 14.63], [-5.94, 3.43, 16.54], [-5.94, 5.71, 18.45], [-3.96, 4.57, 19.07], [-5.94, 5.71, 20.82], [-3.96, 4.57, 21.51], [-5.92, 3.42, 23.44], [-5.97, 5.67, 25.46], [-4.02, 4.45, 26.04], [-0.0, 2.28, 7.01], [-5.94, 1.14, 7.61], [-0.0, 0.0, 9.61], [-0.01, 2.28, 11.58], [-5.94, 1.14, 12.26], [-0.0, 2.28, 14.01], [-5.94, 1.14, 14.63], [0.0, 0.0, 16.54], [-0.0, 2.28, 18.45], [-5.94, 1.14, 19.07], [-0.0, 2.28, 20.82], [-5.94, 1.14, 21.51], [-0.0, 0.01, 23.46], [-0.02, 2.35, 25.38], [-5.93, 1.16, 26.14], [-1.98, 5.71, 7.01], [-0.01, 4.57, 7.61], [-1.98, 3.43, 9.61], [-1.99, 5.71, 11.58], [-0.0, 4.57, 12.26], [-1.98, 5.71, 14.01], [-0.0, 4.57, 14.63], [-1.98, 3.43, 16.54], [-1.98, 5.71, 18.45], [-0.0, 4.57, 19.07], [-1.98, 5.71, 20.82], [-0.01, 4.57, 21.51], [-2.0, 3.45, 23.44], [-2.01, 5.78, 25.62], [-0.04, 4.59, 26.02], [-0.02, 2.62, 48.99], [-0.66, 4.16, 48.29], [-2.94, 1.6, 48.2], [-2.5, 3.49, 47.94], [-1.75, 0.71, 47.08], [-4.49, 1.66, 47.17], [-5.46, 5.01, 46.42], [-0.37, 4.01, 46.39], [-7.56, 6.58, 45.6], [-6.42, 2.52, 45.38], [-6.77, 4.6, 45.24], [-1.0, 0.89, 45.04], [-4.97, 1.37, 45.09], [-2.98, 4.57, 44.86], [-3.52, 2.51, 44.66], [-2.45, 6.61, 44.56], [-1.56, 4.1, 43.7], [-4.43, 4.96, 43.7], [-5.45, 1.5, 43.02], [-0.41, 0.6, 43.04], [-7.47, 3.11, 42.13], [-6.34, 5.88, 42.13], [-6.9, 1.07, 41.88], [-0.96, 4.28, 41.67], [-4.93, 4.72, 41.67], [-2.95, 1.07, 41.49], [-3.46, 5.87, 41.29], [-2.43, 3.13, 41.29], [-1.5, 0.69, 40.35], [-4.4, 1.46, 40.35], [-5.46, 5.01, 39.65], [-0.43, 3.97, 39.64], [-7.47, 6.54, 38.78], [-6.34, 2.45, 38.78], [-6.9, 4.5, 38.53], [-0.96, 0.85, 38.32], [-4.93, 1.29, 38.32], [-2.95, 4.5, 38.14], [-3.46, 2.44, 37.93], [-2.43, 6.55, 37.94], [-1.5, 4.12, 37.0], [-4.4, 4.88, 37.0], [-5.46, 1.58, 36.3], [-0.43, 0.55, 36.29], [-7.47, 3.11, 35.43], [-6.34, 5.88, 35.43], [-6.9, 1.07, 35.18], [-0.96, 4.28, 34.97], [-4.93, 4.72, 34.97], [-2.95, 1.07, 34.79], [-3.46, 5.87, 34.58], [-2.43, 3.13, 34.59], [-1.5, 0.7, 33.65], [-4.37, 1.48, 33.59], [-5.39, 4.8, 32.9], [-0.41, 3.82, 32.89], [-7.48, 6.34, 32.58], [-6.35, 2.37, 31.86], [-6.91, 4.49, 31.82], [-0.75, 0.7, 31.7], [-4.83, 1.29, 31.54], [-2.92, 4.55, 31.41], [-3.51, 2.55, 31.15], [-2.24, 6.51, 31.21], [-2.16, 4.22, 29.71], [-4.44, 5.23, 30.39], [-5.24, 1.48, 29.34], [-7.52, 6.81, 30.09], [-5.8, 5.81, 28.03], [-6.66, 0.6, 28.5], [-3.87, 4.74, 28.5], [-2.89, 6.17, 27.88]], "relaxed_positions_A": [[-3.96, 2.28, 7.01], [-1.98, 1.14, 7.61], [-3.96, 0.0, 9.61], [-3.96, 2.28, 11.58], [-1.98, 1.14, 12.26], [-3.96, 2.28, 14.01], [-1.98, 1.14, 14.63], [-3.96, 0.0, 16.54], [-3.96, 2.28, 18.45], [-1.98, 1.14, 19.07], [-3.96, 2.28, 20.82], [-1.98, 1.14, 21.44], [-3.97, 6.82, 23.38], [-3.93, 2.19, 25.23], [-1.92, 1.25, 25.78], [-5.94, 5.71, 7.01], [-3.96, 4.57, 7.61], [-5.94, 3.43, 9.61], [-5.94, 5.71, 11.58], [-3.96, 4.57, 12.26], [-5.94, 5.71, 14.01], [-3.96, 4.57, 14.63], [-5.94, 3.43, 16.54], [-5.94, 5.71, 18.45], [-3.96, 4.57, 19.07], [-5.94, 5.71, 20.82], [-3.96, 4.57, 21.44], [-5.92, 3.41, 23.34], [-5.98, 5.66, 25.28], [-4.02, 4.42, 25.88], [-0.0, 2.28, 7.01], [-5.94, 1.14, 7.61], [-0.0, 0.0, 9.61], [-0.01, 2.28, 11.58], [-5.94, 1.14, 12.26], [0.0, 2.28, 14.01], [-5.94, 1.14, 14.63], [0.0, 0.0, 16.54], [0.0, 2.28, 18.45], [-5.94, 1.14, 19.07], [0.0, 2.28, 20.82], [-5.94, 1.14, 21.44], [0.01, 0.01, 23.36], [-0.03, 2.35, 25.18], [-5.95, 1.15, 25.97], [-1.98, 5.71, 7.01], [-0.01, 4.57, 7.61], [-1.98, 3.43, 9.61], [-1.99, 5.71, 11.58], [0.0, 4.57, 12.26], [-1.98, 5.71, 14.01], [0.0, 4.57, 14.63], [-1.98, 3.43, 16.54], [-1.98, 5.71, 18.45], [0.0, 4.57, 19.07], [-1.98, 5.71, 20.82], [-0.0, 4.57, 21.44], [-2.0, 3.46, 23.34], [-2.0, 5.78, 25.42], [-0.04, 4.58, 25.82], [0.06, 2.63, 48.71], [-0.58, 4.16, 48.01], [-2.87, 1.6, 47.92], [-2.42, 3.49, 47.66], [-1.68, 0.71, 46.8], [-4.42, 1.66, 46.89], [-5.39, 5.01, 46.14], [-0.3, 4.01, 46.11], [-7.49, 6.58, 45.32], [-6.35, 2.52, 45.1], [-6.7, 4.61, 44.95], [-0.93, 0.89, 44.76], [-4.9, 1.37, 44.81], [-2.91, 4.57, 44.58], [-3.45, 2.52, 44.38], [-2.38, 6.61, 44.28], [-1.49, 4.11, 43.42], [-4.36, 4.97, 43.42], [-5.38, 1.51, 42.74], [-0.34, 0.6, 42.76], [-7.4, 3.12, 41.85], [-6.27, 5.88, 41.85], [-6.83, 1.07, 41.6], [-0.89, 4.29, 41.39], [-4.86, 4.72, 41.39], [-2.88, 1.08, 41.21], [-3.39, 5.87, 41.0], [-2.36, 3.13, 41.01], [-1.43, 0.7, 40.07], [-4.33, 1.46, 40.07], [-5.39, 5.01, 39.37], [-0.36, 3.98, 39.36], [-7.4, 6.54, 38.5], [-6.27, 2.46, 38.5], [-6.83, 4.5, 38.25], [-0.89, 0.86, 38.04], [-4.86, 1.3, 38.04], [-2.88, 4.51, 37.86], [-3.39, 2.45, 37.65], [-2.36, 6.56, 37.66], [-1.43, 4.12, 36.72], [-4.33, 4.89, 36.72], [-5.39, 1.58, 36.02], [-0.36, 0.55, 36.01], [-7.4, 3.12, 35.15], [-6.27, 5.88, 35.15], [-6.83, 1.07, 34.9], [-0.89, 4.29, 34.69], [-4.86, 4.72, 34.69], [-2.88, 1.08, 34.51], [-3.39, 5.87, 34.3], [-2.36, 3.13, 34.31], [-1.43, 0.71, 33.38], [-4.3, 1.49, 33.32], [-5.33, 4.83, 32.65], [-0.34, 3.87, 32.63], [-7.39, 6.38, 32.29], [-6.28, 2.41, 31.62], [-6.84, 4.52, 31.56], [-0.68, 0.72, 31.41], [-4.78, 1.32, 31.27], [-2.88, 4.58, 31.1], [-3.48, 2.57, 30.87], [-2.18, 6.53, 30.95], [-2.13, 4.25, 29.41], [-4.4, 5.29, 30.13], [-5.26, 1.51, 29.1], [-7.52, 6.8, 29.81], [-5.78, 5.82, 27.78], [-6.65, 0.62, 28.23], [-3.91, 4.75, 28.21], [-2.92, 6.16, 27.6]], "largest_force_eV_per_A": 0.078}, "notes_on_the_results": {"warnings": ["The slab of Nd₂O₂S carries a field, by which its levels are put 0.13 eV higher at the interface than in its middle. The values are less sure for that.", "The slab of TeO₂ carries a field, by which its levels are put 0.20 eV lower at the interface than in its middle. The values are less sure for that.", "TeO₂'s bare levels, and so the dipole, are those of its partly filled plane, and may be far from a real surface's. So may the line-up, where the crystals hardly bond.", "Alone, the slab of TeO₂ has rearranged, moving an atom of O by 1.5 Å, much as in the joined cell. Its bare levels are that slab's, and the work is measured against it."]}, "run_times": ["structure search with the learned potential PET-MAD and D3 (132 atoms): 414 s on 16 vCPUs (AMD EPYC).", "r²SCAN+rVV10 potentials and edges of a bulk crystal in our DFT code, 2 runs (5 to 12 atoms): 5 to 6 s each on 16 vCPUs (AMD EPYC).", "HSE06 band edges of a bulk crystal in our DFT code (5 atoms): 36 s on 16 vCPUs (AMD EPYC).", "HSE06 band edges of a bulk crystal in our DFT code (12 atoms): 10 s on 16 vCPUs (AMD EPYC).", "r²SCAN+rVV10 relaxation of a slab in our DFT code, 5 runs (60 to 132 atoms): 51 to 553 s each on 16 vCPUs (AMD EPYC).", "r²SCAN+rVV10 single point of a slab in our DFT code, 5 runs (60 to 132 atoms): 38 to 220 s each on 16 vCPUs (AMD EPYC)."]}